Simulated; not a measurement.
{"series": "Clusters of 5 Ag atoms", "what_changes": "the substrate", "about": "These values are gathered from the members' own records, and the series may have further members that aren't given here. A pair of members is compared in the methods that have both. The methods disagree on it if two put it in opposite orders, each by more than any stated margin, and it's otherwise too close to tell if one is within that margin. Signs are counted likewise. A percentage is null where the mean size is within the margin. Agreement between methods doesn't show that they're right.", "quantities": [{"quantity": "heaped less flat, for the whole cluster (positive if flat is lower), in eV", "methods_and_checks": ["Slab DFT in our DFT code, on the lowest flat and heaped clusters that a search with learned potentials and DFT found. Each semilocal method relaxed those, and any hybrid's or VASP's values are single points. A positive binding is a gain. One that breaks or much stretches a bond of the slab counts as reacted, and is used only where no other was found, or where most clusters react. A cluster is heaped if an atom sits on top of others, or stands over 1.2 Å above one and clearly further from the slab, so an upright one counts. Any other is called flat, and can be tilted, puckered or even three-dimensional. Either may be a saddle. This method missed our own marks against measurements. In r²SCAN+rVV10, dimers' binding on metals had a median error of 47% (0.09 eV; always guessing the measured median gives 34%), too strong in 6 of 14, with the right sign in 10 of 11 changes over 0.1 eV. Lone atoms' binding, nearly all on metals, had a median error of 26% (0.53 eV; always guessing the measured median gives 15%), too strong in 21 of 26, with the right sign in 48 of 62 changes over 0.1 eV. Whether the flat cluster of six is the lower gave the observed wetting in 50 of 59 pairs, and wrongly said 'wets' in 9 and 'does not wet' in 0, while guessing that metals alone are wetted gets 50. No nitride, silica or passivated face was among these. The search can miss a form's lowest cluster, and the slab, its mesh or a sheet's cell can be too small. A search of twice the effort from another seed, on 25 random pairs whose surface mostly stays intact, ended over 0.1 eV lower for 8 of 129 structures and as much higher for 1 (by at most 1.2 eV, or 11% of that one's binding against free atoms). It found 6 forms that the first hadn't, and missed 3. With a denser mesh (and a metal one layer thicker) or a wider sheet, the binding per atom of 12 clusters of four against free atoms moved by at most 0.09 eV (2%). Heaped less flat moved by at most 0.11 eV (10% of its mean size), but for one case whose new search missed the lowest heap, by 2.0 eV."], "members": [{"member": "4H-SiC(0001), with one H on each top Si atom", "note": "Its flat form's atoms differ in height by 0.8 Å, so that form isn't a level layer.", "r²SCAN+rVV10": 0.0}, {"member": "Ag(111)", "r²SCAN+rVV10": 0.38, "RPBE": 0.11, "PBEsol": 0.35}, {"member": "Al(111)", "r²SCAN+rVV10": 0.46, "RPBE": 0.39, "PBEsol": 0.58}, {"member": "Cu(100)", "note": "Its own record lists doubts.", "r²SCAN+rVV10": 0.71, "RPBE": 0.47, "PBEsol": 0.64}, {"member": "Cu(111)", "r²SCAN+rVV10": 0.54, "RPBE": 0.25, "PBEsol": 0.48}, {"member": "Ir(111)", "r²SCAN+rVV10": 0.6, "PBEsol": 0.56}, {"member": "Mo(110)", "r²SCAN+rVV10": 0.97, "RPBE": 0.78, "PBEsol": 0.98}, {"member": "Mo(110), with half a layer of O in threefold hollows (2×1)", "note": "Its flat form's atoms differ in height by 1.1 Å, so that form isn't a level layer. Its own record lists doubts.", "r²SCAN+rVV10": -0.05, "PBEsol": -0.12}, {"member": "Pt(111)", "note": "Its own record lists doubts.", "r²SCAN+rVV10": 0.73, "RPBE": 0.43, "PBEsol": 0.67}, {"member": "Rh(111)", "note": "Its own record lists doubts.", "PBEsol": 0.73, "r²SCAN+rVV10": 0.79, "RPBE": 0.5}, {"member": "Ru(0001)", "note": "Its own record lists doubts.", "r²SCAN+rVV10": 0.73, "RPBE": 0.49, "PBEsol": 0.7}, {"member": "Ru(0001), with a full layer of H in fcc hollows", "r²SCAN+rVV10": -0.12, "RPBE": -0.4, "PBEsol": -0.13}, {"member": "Ru(0001), with a quarter layer of O in hcp hollows (2×2)", "note": "Its own record lists doubts.", "RPBE": -0.03, "PBEsol": 0.35}, {"member": "Si(100)-(2×1), with one H on each dimer atom", "note": "Its own record lists doubts.", "r²SCAN+rVV10": 0.28, "PBEsol": 0.49, "rev-vdW-DF2": 0.07}, {"member": "Si(111), with one CH₃ on each top Si atom", "note": "A cluster on top may be only metastable, and bindings can't be compared between metals here. Its own record lists doubts.", "r²SCAN+rVV10": 0.13, "PBEsol": 0.0, "rev-vdW-DF2": 0.12}, {"member": "Si(111), with one H on each top Si atom", "note": "Its flat form's atoms differ in height by 1.2 Å, so that form isn't a level layer. Its own record lists doubts.", "r²SCAN+rVV10": 0.03, "PBEsol": 0.06}, {"member": "Ta(110)", "r²SCAN+rVV10": 1.2, "RPBE": 1.12, "PBEsol": 1.1}, {"member": "Ti(0001)", "note": "Its own record lists doubts.", "PBEsol": 1.17, "r²SCAN+rVV10": 1.02, "RPBE": 0.96}, {"member": "TiN(111), with a full layer of F in the places of the next N", "note": "Its own record lists doubts.", "r²SCAN+rVV10": 0.1, "RPBE": 0.02, "PBEsol": -0.03}, {"member": "TiN(111), with a full layer of NH in the places of the next N", "note": "Its own record lists doubts.", "r²SCAN+rVV10": 0.04, "RPBE": 0.51, "PBEsol": -0.16}, {"member": "TiN(111), with a full layer of O in the places of the next N", "note": "Its flat form's atoms differ in height by 0.8 Å, so that form isn't a level layer.", "r²SCAN+rVV10": -0.35, "PBEsol": -0.71}, {"member": "W(110)", "r²SCAN+rVV10": 0.89, "RPBE": 0.68, "PBEsol": 0.88}, {"member": "W(110), with half a layer of O in threefold hollows (2×1)", "note": "Its flat form's atoms differ in height by 1.2 Å, so that form isn't a level layer. Its own record lists doubts.", "r²SCAN+rVV10": -0.04, "PBEsol": -0.25}, {"member": "a free monolayer of MoS₂, with one top S in 16 missing", "note": "Its flat form's atoms differ in height by 1.9 Å, so that form isn't a level layer. Its own record lists doubts.", "r²SCAN+rVV10": -0.48, "PBEsol": -0.55, "rev-vdW-DF2": -0.51}, {"member": "bare CoSi₂(111), ending in a Si–Co–Si trilayer", "r²SCAN+rVV10": 0.61, "RPBE": 0.01}, {"member": "bare GaAs(110)", "note": "Its flat form's atoms differ in height by 1.2 Å, so that form isn't a level layer.", "r²SCAN+rVV10": 0.39, "PBEsol": 0.32, "rev-vdW-DF2": 0.29}, {"member": "bare GaN(10-10)", "r²SCAN+rVV10": 0.27, "PBEsol": 0.22, "rev-vdW-DF2": 0.11}, {"member": "bare Ge(100), with buckled dimers (p(2×2))", "note": "Its heaped form reaches 1.5 Å deeper than the flat one, into the surface or a hollow of it, and so isn't a mound on top. In PBEsol and rev-vdW-DF2 its lone adatom is another, from a wider search. Its own record lists doubts.", "r²SCAN+rVV10": 0.7, "PBEsol": 0.7, "rev-vdW-DF2": 0.51}, {"member": "bare InP(110)", "note": "Its flat form's atoms differ in height by 1.3 Å, so that form isn't a level layer. Its own record lists doubts.", "r²SCAN+rVV10": 0.44, "rev-vdW-DF2": 0.38}, {"member": "bare MgO(100)", "r²SCAN+rVV10": 0.1, "PBEsol": -0.07, "rev-vdW-DF2": 0.02}, {"member": "bare RuAl(110)", "note": "Its own record lists doubts.", "PBEsol": 0.53, "r²SCAN+rVV10": 0.62, "RPBE": 0.37}, {"member": "bare RuO₂(110)", "note": "Its own record lists doubts.", "PBEsol": -0.29, "r²SCAN+rVV10": -0.17}, {"member": "bare Si(100), with buckled dimers (p(2×2))", "note": "In PBEsol its lone adatom is another, from a wider search. Its own record lists doubts.", "r²SCAN+rVV10": 1.14, "PBEsol": 0.89, "rev-vdW-DF2": 0.9}, {"member": "bare TaC(100)", "r²SCAN+rVV10": 0.05, "RPBE": -0.08, "PBEsol": 0.02}, {"member": "bare TiC(100)", "r²SCAN+rVV10": -0.14, "RPBE": -0.17, "PBEsol": -0.19}, {"member": "bare TiN(100)", "note": "Its own record lists doubts.", "r²SCAN+rVV10": 0.1, "RPBE": 0.06, "PBEsol": 0.0}, {"member": "bare TiN(111), ending in Ti", "note": "Its own record lists doubts.", "PBEsol": 1.12, "r²SCAN+rVV10": 1.04, "RPBE": 0.85}, {"member": "bare WC(0001), ending in W", "note": "Its own record lists doubts.", "r²SCAN+rVV10": 0.66, "RPBE": 0.37, "PBEsol": 0.71}, {"member": "bare ZrN(100)", "note": "Its own record lists doubts.", "r²SCAN+rVV10": 0.54, "RPBE": 0.74, "PBEsol": 0.22}, {"member": "bare cubic TaN(100), distorted", "note": "Its own record lists doubts.", "PBEsol": 0.33, "r²SCAN+rVV10": 0.45, "RPBE": 0.2}, {"member": "bare monoclinic HfO₂(-111)", "r²SCAN+rVV10": 0.33, "PBEsol": 0.18, "rev-vdW-DF2": 0.18}, {"member": "bare rutile TiO₂(110)", "note": "Its own record lists doubts.", "r²SCAN+rVV10": 0.57, "PBEsol": 0.44, "rev-vdW-DF2": 0.57}, {"member": "bare wurtzite ZnO(10-10)", "r²SCAN+rVV10": 0.58, "PBEsol": 0.49, "rev-vdW-DF2": 0.48}, {"member": "bare α-Al₂O₃(0001)", "note": "Its flat form's atoms differ in height by 1.2 Å, so that form isn't a level layer.", "r²SCAN+rVV10": 0.27, "PBEsol": 0.28, "rev-vdW-DF2": 0.27}, {"member": "bare β-Mo₂N(001)", "note": "Its own record lists doubts.", "PBEsol": 1.8, "r²SCAN+rVV10": 1.69, "RPBE": 1.48}, {"member": "bare β-Si₃N₄(0001)", "note": "Its flat form's atoms differ in height by 1.2 Å, so that form isn't a level layer. Its own record lists doubts.", "r²SCAN+rVV10": 0.08, "PBEsol": 0.07, "rev-vdW-DF2": 0.0}, {"member": "bare θ-TaN(0001), ending in Ta", "note": "Its own record lists doubts.", "PBEsol": 1.12, "r²SCAN+rVV10": 1.19, "RPBE": 0.79}, {"member": "graphene", "note": "Its own record lists doubts.", "r²SCAN+rVV10": 0.06, "PBEsol": -0.14, "rev-vdW-DF2": 0.18}, {"member": "hydroxylated monoclinic HfO₂(-111), with 2.3 terminal OH and 2.3 bridging OH per nm²", "r²SCAN+rVV10": 0.25, "PBEsol": 0.17, "rev-vdW-DF2": 0.19}, {"member": "hydroxylated α-Al₂O₃(0001), with 15.3 bridging OH per nm²", "note": "Its flat form's atoms differ in height by 1.0 Å, so that form isn't a level layer.", "r²SCAN+rVV10": -0.32, "PBEsol": -0.31, "rev-vdW-DF2": -0.23}, {"member": "monolayer MoSe₂", "note": "Its flat form's atoms differ in height by 1.1 Å, so that form isn't a level layer. Its own record lists doubts.", "r²SCAN+rVV10": -0.02, "PBEsol": -0.03, "rev-vdW-DF2": -0.03}, {"member": "monolayer MoS₂", "note": "Its flat form's atoms differ in height by 1.1 Å, so that form isn't a level layer. Its own record lists doubts.", "r²SCAN+rVV10": -0.03, "PBEsol": -0.04, "rev-vdW-DF2": -0.03}, {"member": "monolayer WSe₂", "note": "Its flat form's atoms differ in height by 1.1 Å, so that form isn't a level layer. Its own record lists doubts.", "r²SCAN+rVV10": 0.03, "PBEsol": 0.03, "rev-vdW-DF2": 0.04}, {"member": "monolayer WS₂", "note": "Its flat form's atoms differ in height by 1.1 Å, so that form isn't a level layer. Its own record lists doubts.", "r²SCAN+rVV10": 0.07, "PBEsol": 0.03}, {"member": "monolayer h-BN", "note": "Its own record lists doubts.", "r²SCAN+rVV10": 0.29, "PBEsol": 0.07, "rev-vdW-DF2": 0.33}, {"member": "α-cristobalite SiO₂(101) with 2.4 OSiMe₃ and 2.4 OH per nm²", "note": "Its flat form's atoms differ in height by 1.8 Å, so that form isn't a level layer. Its own record lists doubts.", "r²SCAN+rVV10": 0.18}, {"member": "α-cristobalite SiO₂(101) with 4.9 F per nm²", "note": "Its own record lists doubts.", "r²SCAN+rVV10": 0.05, "PBEsol": -0.02, "rev-vdW-DF2": 0.05}, {"member": "α-cristobalite SiO₂(101) with 4.9 single silanols per nm²", "note": "Its flat form's atoms differ in height by 0.9 Å, so that form isn't a level layer. Its own record lists doubts.", "r²SCAN+rVV10": 0.0, "PBEsol": 0.0, "rev-vdW-DF2": -0.02}, {"member": "β-Si₃N₄(10-10) with 4.5 NH₂ and 4.5 NH per nm²", "r²SCAN+rVV10": -0.07, "PBEsol": -0.1, "rev-vdW-DF2": 0.09}, {"member": "θ-TaN(0001), with a full layer of NH in the places of the next N", "note": "In r²SCAN+rVV10 its lone adatom is another, from a wider search. Its own record lists doubts.", "PBEsol": -0.39, "RPBE": 0.31}]}, {"quantity": "binding per atom, against lone adatoms, in eV", "methods_and_checks": ["Slab DFT in our DFT code, on the lowest flat and heaped clusters that a search with learned potentials and DFT found. Each semilocal method relaxed those, and any hybrid's or VASP's values are single points. A positive binding is a gain. One that breaks or much stretches a bond of the slab counts as reacted, and is used only where no other was found, or where most clusters react. A cluster is heaped if an atom sits on top of others, or stands over 1.2 Å above one and clearly further from the slab, so an upright one counts. Any other is called flat, and can be tilted, puckered or even three-dimensional. Either may be a saddle. This method missed our own marks against measurements. In r²SCAN+rVV10, dimers' binding on metals had a median error of 47% (0.09 eV; always guessing the measured median gives 34%), too strong in 6 of 14, with the right sign in 10 of 11 changes over 0.1 eV. Lone atoms' binding, nearly all on metals, had a median error of 26% (0.53 eV; always guessing the measured median gives 15%), too strong in 21 of 26, with the right sign in 48 of 62 changes over 0.1 eV. Whether the flat cluster of six is the lower gave the observed wetting in 50 of 59 pairs, and wrongly said 'wets' in 9 and 'does not wet' in 0, while guessing that metals alone are wetted gets 50. No nitride, silica or passivated face was among these. The search can miss a form's lowest cluster, and the slab, its mesh or a sheet's cell can be too small. A search of twice the effort from another seed, on 25 random pairs whose surface mostly stays intact, ended over 0.1 eV lower for 8 of 129 structures and as much higher for 1 (by at most 1.2 eV, or 11% of that one's binding against free atoms). It found 6 forms that the first hadn't, and missed 3. With a denser mesh (and a metal one layer thicker) or a wider sheet, the binding per atom of 12 clusters of four against free atoms moved by at most 0.09 eV (2%). Heaped less flat moved by at most 0.11 eV (10% of its mean size), but for one case whose new search missed the lowest heap, by 2.0 eV."], "members": [{"member": "4H-SiC(0001), with one H on each top Si atom", "note": "Its flat form's atoms differ in height by 0.8 Å, so that form isn't a level layer.", "r²SCAN+rVV10": 1.2, "PBEsol": 1.2, "rev-vdW-DF2": 1.16}, {"member": "Ag(111)", "r²SCAN+rVV10": 0.29, "RPBE": 0.16, "PBEsol": 0.28}, {"member": "Al(111)", "r²SCAN+rVV10": 0.36, "RPBE": 0.19, "PBEsol": 0.33}, {"member": "Cu(100)", "note": "Its own record lists doubts.", "r²SCAN+rVV10": 0.21, "RPBE": 0.12, "PBEsol": 0.21}, {"member": "Cu(111)", "r²SCAN+rVV10": 0.18, "RPBE": 0.06, "PBEsol": 0.2}, {"member": "Ir(111)", "r²SCAN+rVV10": 0.16, "RPBE": 0.04, "PBEsol": 0.16}, {"member": "Mo(110)", "r²SCAN+rVV10": 0.17, "RPBE": 0.05, "PBEsol": 0.19}, {"member": "Mo(110), with half a layer of O in threefold hollows (2×1)", "note": "Its flat form's atoms differ in height by 1.1 Å, so that form isn't a level layer. Its own record lists doubts.", "r²SCAN+rVV10": 0.06, "RPBE": 0.1, "PBEsol": 0.05}, {"member": "Pt(111)", "note": "Its own record lists doubts.", "r²SCAN+rVV10": 0.14, "RPBE": 0.03, "PBEsol": 0.18}, {"member": "Rh(111)", "note": "Its own record lists doubts.", "PBEsol": 0.25, "r²SCAN+rVV10": 0.25, "RPBE": 0.12}, {"member": "Ru(0001)", "note": "Its own record lists doubts.", "r²SCAN+rVV10": 0.17, "RPBE": 0.05, "PBEsol": 0.17}, {"member": "Ru(0001), with a full layer of H in fcc hollows", "r²SCAN+rVV10": 0.4, "RPBE": 0.34, "PBEsol": 0.41}, {"member": "Ru(0001), with a quarter layer of O in hcp hollows (2×2)", "note": "Its own record lists doubts.", "r²SCAN+rVV10": 0.19, "RPBE": 0.03, "PBEsol": 0.17}, {"member": "Si(100)-(2×1), with one H on each dimer atom", "note": "Its own record lists doubts.", "r²SCAN+rVV10": 0.67, "PBEsol": 0.52, "rev-vdW-DF2": 0.6}, {"member": "Si(111), with one CH₃ on each top Si atom", "note": "A cluster on top may be only metastable, and bindings can't be compared between metals here. Its own record lists doubts.", "r²SCAN+rVV10": 1.3, "PBEsol": 1.38, "rev-vdW-DF2": 1.23}, {"member": "Si(111), with one H on each top Si atom", "note": "Its flat form's atoms differ in height by 1.2 Å, so that form isn't a level layer. Its own record lists doubts.", "r²SCAN+rVV10": 1.05, "PBEsol": 0.83, "rev-vdW-DF2": 1.02}, {"member": "Ta(110)", "r²SCAN+rVV10": 0.03, "RPBE": -0.04, "PBEsol": 0.05}, {"member": "Ti(0001)", "note": "Its own record lists doubts.", "PBEsol": 0.1, "r²SCAN+rVV10": 0.23, "RPBE": 0.05}, {"member": "TiN(111), with a full layer of F in the places of the next N", "note": "Its own record lists doubts.", "r²SCAN+rVV10": 1.35, "RPBE": 1.06, "PBEsol": 1.45}, {"member": "TiN(111), with a full layer of NH in the places of the next N", "note": "Its own record lists doubts.", "r²SCAN+rVV10": 1.06, "RPBE": 0.8, "PBEsol": 1.01}, {"member": "TiN(111), with a full layer of O in the places of the next N", "note": "Its flat form's atoms differ in height by 0.8 Å, so that form isn't a level layer.", "r²SCAN+rVV10": 0.64, "RPBE": 0.75, "PBEsol": 0.75}, {"member": "W(110)", "r²SCAN+rVV10": 0.12, "RPBE": 0.01, "PBEsol": 0.14}, {"member": "W(110), with half a layer of O in threefold hollows (2×1)", "note": "Its flat form's atoms differ in height by 1.2 Å, so that form isn't a level layer. Its own record lists doubts.", "r²SCAN+rVV10": 0.0, "RPBE": 0.04, "PBEsol": 0.01}, {"member": "a free monolayer of MoS₂, with one top S in 16 missing", "note": "The lone adatom sits in the cell's one vacancy, so a binding against lone adatoms or smaller clusters sets one cluster on one vacancy against parts that each have their own. It's far weaker than the binding of an atom that arrives over the perfect sheet, and a negative value doesn't mean that the atoms repel. Its flat form's atoms differ in height by 1.9 Å, so that form isn't a level layer. Its own record lists doubts.", "r²SCAN+rVV10": -0.54, "PBEsol": -0.49, "rev-vdW-DF2": -0.44}, {"member": "bare CoSi₂(111), ending in a Si–Co–Si trilayer"}, {"member": "bare GaAs(110)", "note": "Its flat form's atoms differ in height by 1.2 Å, so that form isn't a level layer.", "r²SCAN+rVV10": 0.5, "PBEsol": 0.48, "rev-vdW-DF2": 0.46}, {"member": "bare GaN(10-10)", "r²SCAN+rVV10": 0.72, "PBEsol": 0.79, "rev-vdW-DF2": 0.67}, {"member": "bare Ge(100), with buckled dimers (p(2×2))", "note": "Its heaped form reaches 1.5 Å deeper than the flat one, into the surface or a hollow of it, and so isn't a mound on top. In PBEsol and rev-vdW-DF2 its lone adatom is another, from a wider search. Its own record lists doubts.", "r²SCAN+rVV10": 0.39, "PBEsol": 0.31, "rev-vdW-DF2": 0.24}, {"member": "bare InP(110)", "note": "Its flat form's atoms differ in height by 1.3 Å, so that form isn't a level layer. Its own record lists doubts.", "r²SCAN+rVV10": 0.48, "PBEsol": 0.46, "rev-vdW-DF2": 0.45}, {"member": "bare MgO(100)", "r²SCAN+rVV10": 1.05, "PBEsol": 1.14, "rev-vdW-DF2": 1.01}, {"member": "bare RuAl(110)", "note": "Its own record lists doubts.", "PBEsol": 0.27, "RPBE": 0.14}, {"member": "bare RuO₂(110)", "note": "Its own record lists doubts.", "PBEsol": 0.81, "r²SCAN+rVV10": 0.84, "RPBE": 0.59}, {"member": "bare Si(100), with buckled dimers (p(2×2))", "note": "In PBEsol its lone adatom is another, from a wider search. Its own record lists doubts.", "r²SCAN+rVV10": 0.18, "PBEsol": 0.22, "rev-vdW-DF2": 0.22}, {"member": "bare TaC(100)", "r²SCAN+rVV10": 0.64, "RPBE": 0.4, "PBEsol": 0.63}, {"member": "bare TiC(100)", "r²SCAN+rVV10": 0.59, "RPBE": 0.48, "PBEsol": 0.61}, {"member": "bare TiN(100)", "note": "Its own record lists doubts.", "r²SCAN+rVV10": 0.61, "RPBE": 0.36, "PBEsol": 0.64}, {"member": "bare TiN(111), ending in Ti", "note": "Its own record lists doubts.", "PBEsol": 0.15, "r²SCAN+rVV10": 0.18, "RPBE": 0.02}, {"member": "bare WC(0001), ending in W", "note": "Its own record lists doubts.", "r²SCAN+rVV10": 0.04, "RPBE": -0.01, "PBEsol": 0.12}, {"member": "bare ZrN(100)", "note": "Its own record lists doubts.", "r²SCAN+rVV10": 0.35, "RPBE": 0.13, "PBEsol": 0.39}, {"member": "bare cubic TaN(100), distorted", "note": "Its own record lists doubts.", "PBEsol": 0.46, "r²SCAN+rVV10": 0.44, "RPBE": 0.23}, {"member": "bare monoclinic HfO₂(-111)", "r²SCAN+rVV10": 1.01, "PBEsol": 1.12, "rev-vdW-DF2": 1.0}, {"member": "bare rutile TiO₂(110)", "note": "Its own record lists doubts.", "r²SCAN+rVV10": 1.07, "PBEsol": 1.07, "rev-vdW-DF2": 1.03}, {"member": "bare wurtzite ZnO(10-10)", "r²SCAN+rVV10": 0.9, "PBEsol": 0.99, "rev-vdW-DF2": 0.83}, {"member": "bare α-Al₂O₃(0001)", "note": "Its flat form's atoms differ in height by 1.2 Å, so that form isn't a level layer.", "r²SCAN+rVV10": 1.19, "PBEsol": 1.31, "rev-vdW-DF2": 1.15}, {"member": "bare β-Mo₂N(001)", "note": "Its own record lists doubts.", "PBEsol": 0.13, "r²SCAN+rVV10": 0.2, "RPBE": 0.08}, {"member": "bare β-Si₃N₄(0001)", "note": "Its flat form's atoms differ in height by 1.2 Å, so that form isn't a level layer. Its own record lists doubts.", "r²SCAN+rVV10": 0.21, "PBEsol": 0.28, "rev-vdW-DF2": 0.35}, {"member": "bare θ-TaN(0001), ending in Ta", "note": "Its own record lists doubts.", "PBEsol": 0.09, "r²SCAN+rVV10": 0.05, "RPBE": -0.06}, {"member": "graphene", "note": "Its own record lists doubts.", "r²SCAN+rVV10": 1.3, "PBEsol": 1.43, "rev-vdW-DF2": 1.23}, {"member": "hydroxylated monoclinic HfO₂(-111), with 2.3 terminal OH and 2.3 bridging OH per nm²", "r²SCAN+rVV10": 1.08, "PBEsol": 1.19, "rev-vdW-DF2": 1.04}, {"member": "hydroxylated α-Al₂O₃(0001), with 15.3 bridging OH per nm²", "note": "Its flat form's atoms differ in height by 1.0 Å, so that form isn't a level layer.", "r²SCAN+rVV10": 1.1, "PBEsol": 1.23, "rev-vdW-DF2": 1.07}, {"member": "monolayer 1T-HfS₂", "note": "Its own record lists doubts.", "r²SCAN+rVV10": 0.46, "PBEsol": 0.29, "rev-vdW-DF2": 0.43}, {"member": "monolayer 1T-SnS₂", "r²SCAN+rVV10": 0.31, "PBEsol": 0.19, "rev-vdW-DF2": 0.19}, {"member": "monolayer MoSe₂", "note": "Its flat form's atoms differ in height by 1.1 Å, so that form isn't a level layer. Its own record lists doubts.", "r²SCAN+rVV10": 0.96, "PBEsol": 0.95, "rev-vdW-DF2": 0.89}, {"member": "monolayer MoS₂", "note": "Its flat form's atoms differ in height by 1.1 Å, so that form isn't a level layer. Its own record lists doubts.", "r²SCAN+rVV10": 0.95, "PBEsol": 0.95, "rev-vdW-DF2": 0.89}, {"member": "monolayer WSe₂", "note": "Its flat form's atoms differ in height by 1.1 Å, so that form isn't a level layer. Its own record lists doubts.", "r²SCAN+rVV10": 1.04, "PBEsol": 1.03, "rev-vdW-DF2": 0.96}, {"member": "monolayer WS₂", "note": "Its flat form's atoms differ in height by 1.1 Å, so that form isn't a level layer. Its own record lists doubts.", "r²SCAN+rVV10": 1.04, "PBEsol": 1.04, "rev-vdW-DF2": 0.97}, {"member": "monolayer h-BN", "note": "Its own record lists doubts.", "r²SCAN+rVV10": 1.29, "PBEsol": 1.39, "rev-vdW-DF2": 1.23}, {"member": "α-cristobalite SiO₂(101) with 2.4 OSiMe₃ and 2.4 OH per nm²", "note": "Its flat form's atoms differ in height by 1.8 Å, so that form isn't a level layer. Its own record lists doubts.", "r²SCAN+rVV10": 1.22, "PBEsol": 1.36, "rev-vdW-DF2": 1.14}, {"member": "α-cristobalite SiO₂(101) with 4.9 F per nm²", "note": "Its own record lists doubts.", "r²SCAN+rVV10": 1.3, "PBEsol": 1.44, "rev-vdW-DF2": 1.22}, {"member": "α-cristobalite SiO₂(101) with 4.9 single silanols per nm²", "note": "Its flat form's atoms differ in height by 0.9 Å, so that form isn't a level layer. Its own record lists doubts.", "r²SCAN+rVV10": 1.25, "PBEsol": 1.38, "rev-vdW-DF2": 1.23}, {"member": "β-Si₃N₄(10-10) with 4.5 NH₂ and 4.5 NH per nm²", "r²SCAN+rVV10": 1.18, "PBEsol": 1.29, "rev-vdW-DF2": 1.17}, {"member": "θ-TaN(0001), with a full layer of NH in the places of the next N", "note": "In r²SCAN+rVV10 its lone adatom is another, from a wider search. Its own record lists doubts.", "PBEsol": 1.21, "r²SCAN+rVV10": 1.15, "RPBE": 0.92}]}, {"quantity": "energy per atom over the bulk metal, in eV", "methods_and_checks": ["Slab DFT in our DFT code, on the lowest flat and heaped clusters that a search with learned potentials and DFT found. Each semilocal method relaxed those, and any hybrid's or VASP's values are single points. A positive binding is a gain. One that breaks or much stretches a bond of the slab counts as reacted, and is used only where no other was found, or where most clusters react. A cluster is heaped if an atom sits on top of others, or stands over 1.2 Å above one and clearly further from the slab, so an upright one counts. Any other is called flat, and can be tilted, puckered or even three-dimensional. Either may be a saddle. This method missed our own marks against measurements. In r²SCAN+rVV10, dimers' binding on metals had a median error of 47% (0.09 eV; always guessing the measured median gives 34%), too strong in 6 of 14, with the right sign in 10 of 11 changes over 0.1 eV. Lone atoms' binding, nearly all on metals, had a median error of 26% (0.53 eV; always guessing the measured median gives 15%), too strong in 21 of 26, with the right sign in 48 of 62 changes over 0.1 eV. Whether the flat cluster of six is the lower gave the observed wetting in 50 of 59 pairs, and wrongly said 'wets' in 9 and 'does not wet' in 0, while guessing that metals alone are wetted gets 50. No nitride, silica or passivated face was among these. The search can miss a form's lowest cluster, and the slab, its mesh or a sheet's cell can be too small. A search of twice the effort from another seed, on 25 random pairs whose surface mostly stays intact, ended over 0.1 eV lower for 8 of 129 structures and as much higher for 1 (by at most 1.2 eV, or 11% of that one's binding against free atoms). It found 6 forms that the first hadn't, and missed 3. With a denser mesh (and a metal one layer thicker) or a wider sheet, the binding per atom of 12 clusters of four against free atoms moved by at most 0.09 eV (2%). Heaped less flat moved by at most 0.11 eV (10% of its mean size), but for one case whose new search missed the lowest heap, by 2.0 eV."], "members": [{"member": "4H-SiC(0001), with one H on each top Si atom", "note": "Its flat form's atoms differ in height by 0.8 Å, so that form isn't a level layer.", "r²SCAN+rVV10": 1.6, "PBEsol": 1.49, "rev-vdW-DF2": 1.36}, {"member": "Ag(111)", "r²SCAN+rVV10": 0.48, "RPBE": 0.32, "PBEsol": 0.47}, {"member": "Al(111)", "RPBE": 0.07, "PBEsol": 0.25}, {"member": "Cu(100)", "note": "Its own record lists doubts.", "r²SCAN+rVV10": 0.13, "RPBE": 0.0, "PBEsol": 0.11}, {"member": "Cu(111)", "r²SCAN+rVV10": 0.26, "RPBE": 0.11, "PBEsol": 0.26}, {"member": "Ir(111)", "r²SCAN+rVV10": 0.05, "RPBE": -0.06, "PBEsol": 0.06}, {"member": "Mo(110)", "r²SCAN+rVV10": -0.07, "RPBE": -0.29, "PBEsol": -0.14}, {"member": "Mo(110), with half a layer of O in threefold hollows (2×1)", "note": "Its flat form's atoms differ in height by 1.1 Å, so that form isn't a level layer. Its own record lists doubts.", "r²SCAN+rVV10": 0.73, "PBEsol": 0.71}, {"member": "Pt(111)", "note": "Its own record lists doubts.", "r²SCAN+rVV10": -0.03, "RPBE": -0.12, "PBEsol": 0.02}, {"member": "Rh(111)", "note": "Its own record lists doubts.", "PBEsol": 0.05, "r²SCAN+rVV10": 0.05, "RPBE": -0.08}, {"member": "Ru(0001)", "note": "Its own record lists doubts.", "r²SCAN+rVV10": -0.01, "RPBE": -0.17, "PBEsol": -0.04}, {"member": "Ru(0001), with a full layer of H in fcc hollows", "r²SCAN+rVV10": 0.77, "RPBE": 0.57, "PBEsol": 0.71}, {"member": "Ru(0001), with a quarter layer of O in hcp hollows (2×2)", "note": "Its own record lists doubts.", "r²SCAN+rVV10": 0.4, "PBEsol": 0.4}, {"member": "Si(100)-(2×1), with one H on each dimer atom", "note": "Its own record lists doubts.", "r²SCAN+rVV10": 1.3, "PBEsol": 1.06, "rev-vdW-DF2": 1.17}, {"member": "Si(111), with one CH₃ on each top Si atom", "note": "A cluster on top may be only metastable, and bindings can't be compared between metals here. Its own record lists doubts.", "r²SCAN+rVV10": 1.62, "PBEsol": 1.57, "rev-vdW-DF2": 1.38}, {"member": "Si(111), with one H on each top Si atom", "note": "Its flat form's atoms differ in height by 1.2 Å, so that form isn't a level layer. Its own record lists doubts.", "r²SCAN+rVV10": 1.49, "PBEsol": 1.32, "rev-vdW-DF2": 1.28}, {"member": "Ta(110)", "r²SCAN+rVV10": -0.31, "RPBE": -0.54, "PBEsol": -0.32}, {"member": "Ti(0001)", "note": "Its own record lists doubts.", "PBEsol": -0.29, "r²SCAN+rVV10": -0.07, "RPBE": -0.44}, {"member": "TiN(111), with a full layer of F in the places of the next N", "note": "Its own record lists doubts.", "r²SCAN+rVV10": 1.61, "RPBE": 0.94, "PBEsol": 1.6}, {"member": "TiN(111), with a full layer of NH in the places of the next N", "note": "Its own record lists doubts.", "r²SCAN+rVV10": 1.43, "RPBE": 0.89, "PBEsol": 1.37}, {"member": "TiN(111), with a full layer of O in the places of the next N", "note": "Its flat form's atoms differ in height by 0.8 Å, so that form isn't a level layer.", "r²SCAN+rVV10": 1.25, "RPBE": 0.74, "PBEsol": 1.24}, {"member": "W(110)", "r²SCAN+rVV10": -0.11, "RPBE": -0.31, "PBEsol": -0.16}, {"member": "W(110), with half a layer of O in threefold hollows (2×1)", "note": "Its flat form's atoms differ in height by 1.2 Å, so that form isn't a level layer. Its own record lists doubts.", "r²SCAN+rVV10": 0.66, "RPBE": 0.36, "PBEsol": 0.62}, {"member": "a free monolayer of MoS₂, with one top S in 16 missing", "note": "Its flat form's atoms differ in height by 1.9 Å, so that form isn't a level layer. Its own record lists doubts.", "r²SCAN+rVV10": 1.05, "PBEsol": 1.01, "rev-vdW-DF2": 0.93}, {"member": "bare CoSi₂(111), ending in a Si–Co–Si trilayer", "r²SCAN+rVV10": 0.04, "RPBE": -0.06}, {"member": "bare GaAs(110)", "note": "Its flat form's atoms differ in height by 1.2 Å, so that form isn't a level layer.", "r²SCAN+rVV10": 0.8, "PBEsol": 0.73, "rev-vdW-DF2": 0.7}, {"member": "bare GaN(10-10)", "r²SCAN+rVV10": 0.75, "PBEsol": 0.75, "rev-vdW-DF2": 0.64}, {"member": "bare Ge(100), with buckled dimers (p(2×2))", "note": "Its heaped form reaches 1.5 Å deeper than the flat one, into the surface or a hollow of it, and so isn't a mound on top. In PBEsol and rev-vdW-DF2 its lone adatom is another, from a wider search. Its own record lists doubts.", "r²SCAN+rVV10": 0.47, "PBEsol": 0.44, "rev-vdW-DF2": 0.4}, {"member": "bare InP(110)", "note": "Its flat form's atoms differ in height by 1.3 Å, so that form isn't a level layer. Its own record lists doubts.", "r²SCAN+rVV10": 0.73, "PBEsol": 0.68, "rev-vdW-DF2": 0.61}, {"member": "bare MgO(100)", "r²SCAN+rVV10": 1.37, "PBEsol": 1.32, "rev-vdW-DF2": 1.19}, {"member": "bare RuAl(110)", "note": "Its own record lists doubts.", "PBEsol": 0.02, "r²SCAN+rVV10": 0.09, "RPBE": -0.12}, {"member": "bare RuO₂(110)", "note": "Its own record lists doubts.", "PBEsol": 0.64, "r²SCAN+rVV10": 0.62, "RPBE": 0.43}, {"member": "bare Si(100), with buckled dimers (p(2×2))", "note": "In PBEsol its lone adatom is another, from a wider search. Its own record lists doubts.", "r²SCAN+rVV10": 0.21, "PBEsol": 0.19, "rev-vdW-DF2": 0.16}, {"member": "bare TaC(100)", "r²SCAN+rVV10": 0.71, "RPBE": 0.45, "PBEsol": 0.64}, {"member": "bare TiC(100)", "r²SCAN+rVV10": 0.76, "RPBE": 0.51, "PBEsol": 0.67}, {"member": "bare TiN(100)", "note": "Its own record lists doubts.", "r²SCAN+rVV10": 0.99, "RPBE": 0.7, "PBEsol": 0.98}, {"member": "bare TiN(111), ending in Ti", "note": "Its own record lists doubts.", "PBEsol": -0.34, "r²SCAN+rVV10": -0.24, "RPBE": -0.5}, {"member": "bare WC(0001), ending in W", "note": "Its own record lists doubts.", "r²SCAN+rVV10": 0.02, "RPBE": -0.15, "PBEsol": -0.06}, {"member": "bare ZrN(100)", "note": "Its own record lists doubts.", "r²SCAN+rVV10": 0.7, "PBEsol": 0.76}, {"member": "bare cubic TaN(100), distorted", "note": "Its own record lists doubts.", "PBEsol": 0.69, "r²SCAN+rVV10": 0.71, "RPBE": 0.47}, {"member": "bare monoclinic HfO₂(-111)", "r²SCAN+rVV10": 1.18, "PBEsol": 1.2, "rev-vdW-DF2": 1.07}, {"member": "bare rutile TiO₂(110)", "note": "Its own record lists doubts.", "r²SCAN+rVV10": 1.03, "PBEsol": 1.08, "rev-vdW-DF2": 0.92}, {"member": "bare wurtzite ZnO(10-10)", "r²SCAN+rVV10": 0.91, "PBEsol": 0.91, "rev-vdW-DF2": 0.79}, {"member": "bare α-Al₂O₃(0001)", "note": "Its flat form's atoms differ in height by 1.2 Å, so that form isn't a level layer.", "r²SCAN+rVV10": 1.1, "PBEsol": 1.11, "rev-vdW-DF2": 0.96}, {"member": "bare β-Mo₂N(001)", "note": "Its own record lists doubts.", "PBEsol": 0.06, "r²SCAN+rVV10": 0.14, "RPBE": -0.03}, {"member": "bare β-Si₃N₄(0001)", "note": "Its flat form's atoms differ in height by 1.2 Å, so that form isn't a level layer. Its own record lists doubts.", "r²SCAN+rVV10": 0.45, "PBEsol": 0.38, "rev-vdW-DF2": 0.36}, {"member": "bare θ-TaN(0001), ending in Ta", "note": "Its own record lists doubts.", "PBEsol": -0.4, "r²SCAN+rVV10": -0.36, "RPBE": -0.52}, {"member": "graphene", "note": "Its own record lists doubts.", "r²SCAN+rVV10": 1.59, "PBEsol": 1.55, "rev-vdW-DF2": 1.35}, {"member": "hydroxylated monoclinic HfO₂(-111), with 2.3 terminal OH and 2.3 bridging OH per nm²", "r²SCAN+rVV10": 1.22, "PBEsol": 1.26, "rev-vdW-DF2": 1.11}, {"member": "hydroxylated α-Al₂O₃(0001), with 15.3 bridging OH per nm²", "note": "Its flat form's atoms differ in height by 1.0 Å, so that form isn't a level layer.", "r²SCAN+rVV10": 1.43, "PBEsol": 1.4, "rev-vdW-DF2": 1.22}, {"member": "monolayer 1T-HfS₂", "note": "Its own record lists doubts.", "r²SCAN+rVV10": 1.23, "PBEsol": 1.1, "rev-vdW-DF2": 1.02}, {"member": "monolayer 1T-SnS₂", "r²SCAN+rVV10": 1.1, "PBEsol": 0.96, "rev-vdW-DF2": 0.87}, {"member": "monolayer MoSe₂", "note": "Its flat form's atoms differ in height by 1.1 Å, so that form isn't a level layer. Its own record lists doubts.", "r²SCAN+rVV10": 1.37, "PBEsol": 1.32, "rev-vdW-DF2": 1.18}, {"member": "monolayer MoS₂", "note": "Its flat form's atoms differ in height by 1.1 Å, so that form isn't a level layer. Its own record lists doubts.", "r²SCAN+rVV10": 1.36, "PBEsol": 1.31, "rev-vdW-DF2": 1.17}, {"member": "monolayer WSe₂", "note": "Its flat form's atoms differ in height by 1.1 Å, so that form isn't a level layer. Its own record lists doubts.", "r²SCAN+rVV10": 1.43, "PBEsol": 1.37, "rev-vdW-DF2": 1.22}, {"member": "monolayer WS₂", "note": "Its flat form's atoms differ in height by 1.1 Å, so that form isn't a level layer. Its own record lists doubts.", "r²SCAN+rVV10": 1.42, "PBEsol": 1.37, "rev-vdW-DF2": 1.22}, {"member": "monolayer h-BN", "note": "Its own record lists doubts.", "r²SCAN+rVV10": 1.59, "PBEsol": 1.57, "rev-vdW-DF2": 1.35}, {"member": "α-cristobalite SiO₂(101) with 2.4 OSiMe₃ and 2.4 OH per nm²", "note": "Its flat form's atoms differ in height by 1.8 Å, so that form isn't a level layer. Its own record lists doubts.", "r²SCAN+rVV10": 1.49, "PBEsol": 1.51, "rev-vdW-DF2": 1.32}, {"member": "α-cristobalite SiO₂(101) with 4.9 F per nm²", "note": "Its own record lists doubts.", "r²SCAN+rVV10": 1.63, "PBEsol": 1.6, "rev-vdW-DF2": 1.4}, {"member": "α-cristobalite SiO₂(101) with 4.9 single silanols per nm²", "note": "Its flat form's atoms differ in height by 0.9 Å, so that form isn't a level layer. Its own record lists doubts.", "r²SCAN+rVV10": 1.51, "PBEsol": 1.48, "rev-vdW-DF2": 1.31}, {"member": "β-Si₃N₄(10-10) with 4.5 NH₂ and 4.5 NH per nm²", "r²SCAN+rVV10": 1.27, "PBEsol": 1.25, "rev-vdW-DF2": 1.06}, {"member": "θ-TaN(0001), with a full layer of NH in the places of the next N", "note": "In r²SCAN+rVV10 its lone adatom is another, from a wider search. Its own record lists doubts.", "PBEsol": 1.37, "r²SCAN+rVV10": 1.39, "RPBE": 0.92}]}]}